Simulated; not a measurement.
{"formula": "Ba2ScSbO6", "space_group": "Fm-3m", "property": "effective masses", "method": {"name": "r²SCAN without spin–orbit coupling or phonons, as the bare bands' conductivity masses, averaged over each edge's carriers at 300 K", "program": "The DFT code and BoltzTraP2 26.3.1", "known_error": "In our tests against HSE06 with spin–orbit coupling, r²SCAN's mean masses were 8% off for the electrons of 12 semiconductors and 13% off for the holes of nine, which were mostly too light."}, "notes": ["The distance to the next band is the least at one k-point, among the states within 0.1 eV of the edge.", "The remaining notes are on the crystal's structure and ground state.", "The gap in r²SCAN is typically 20 to 30% too narrow, by our tests."], "structure": {"cell": {"a": 8.221}, "sites": [["Ba", "8c", 0.25, 0.25, 0.25], ["Sc", "4a", 0, 0, 0], ["Sb", "4b", 0.5, 0.5, 0.5], ["O", "24e", 0.257, 0, 0]], "relaxed_in": "r²SCAN", "starting_structure": "a guess, made by putting other elements into a known structure and scaling its cell"}, "values": {"electron_mass_mₑ": 0.6, "electron_density_of_states_mass_mₑ": 1.2, "effective_density_of_conduction_states_at_300_K_per_cm3": 3.4e+19, "conduction_bottom_at": "X", "distance_to_the_next_conduction_band_eV": 1.01, "hole_mass_mₑ": 2.0, "hole_density_of_states_mass_mₑ": 6.7, "effective_density_of_valence_states_at_300_K_per_cm3": 4.4e+20, "valence_top_at": "Γ", "distance_to_the_next_valence_band_eV": 0.0}, "ground_state": {"method": "r²SCAN", "program": "dft", "energy_above_hull_meV_per_atom": 0, "magnetic_order": "none"}, "notes_on_the_results": {"notes": ["Three bands meet at the valence top, to within 5 meV.", "The remaining notes are on the crystal's structure and ground state.", "The crystal's relaxation began in space group P2_1/c with 20 atoms in the primitive cell, and ended within 0.03 Å of the higher symmetry of space group Fm-3m."]}, "run_times": {"this_property": ["r²SCAN single point with band energies, 2 runs (10 atoms, 4×4×4 k-mesh): 7 s (bands at 20 k-points) and 13 s (bands at 114 k-points) on 4 vCPUs (AMD EPYC).", "r²SCAN single point with band energies, 3 runs (10 atoms, 4×4×4 k-mesh): from 6 s (bands at 176 k-points) to 10 s (bands at 320 k-points) on 16 vCPUs (AMD EPYC), summing to 23 s.", "BoltzTraP2, band interpolation and Boltzmann transport (10 atoms, 7 bands, 278 irreducible k-points): 6 s on 4 vCPUs (AMD EPYC).", "Together these used 7.9 vCPU-minutes."]}}